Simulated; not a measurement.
{"material": "C2/c BiO₂(100) on Cmc2₁ Rb₂S₃(010)", "family": "junctions of semiconductors and insulators", "design": {"substrate": "Rb2S3", "film": "BiO2", "fit": 1}, "method": "One abrupt interface between two stoichiometric slabs in vacuum, at 0 K, with the film strained to the substrate. Indices are on the axes of each space group's standard setting. Each crystal was relaxed beforehand in r²SCAN+rVV10 in VASP. The learned potential PET-MAD ranked its faces and endings, and with D3 chose the arrangement, and but for magnetic metals and some other magnets set the film's thinning and inner displacements and each slab's far face, which DFT holds as they are. r²SCAN+rVV10 in our DFT code (PAW, 480 eV, dipole correction) relaxed up to 6 Å on each side of the interface, and the same atoms of each slab alone, for up to three pairs of endings. The values are those of the pair with the highest work of separation less the cost of its two cuts, which is the potential's less what the bare slabs gain in DFT. Band edges are those of the unstrained bulk crystals in HSE06, plus any spin–orbit shift from r²SCAN in VASP, lined up by the atoms' potentials in each slab's middle, and followed to the interface along any field there.", "check_against_measurements": {"summary": "The valence offsets were compared with published measurements on 103 pairs, whatever face was measured, and the conduction offsets on 40, many of them derived from measured gaps. They were 0.91 and 0.93 eV off (root mean square). Half of the valence offsets were within 0.38 eV, but 19 missed by over 1 eV, and the worst by 3.9 eV. Sorted afterwards, those with a face that is said to be made neutral by a partly filled plane, or with a warning of a field, did no better than predicting no change, and those with a gap of over 6 eV were about 1.2 eV off. The work and the dipole are unchecked. About a fifth of the library was added after this comparison: most of its magnets, ordered alloys and semimetals, every crystal of over 24 atoms, and those with Pr, Nd or a noble gas.", "properties": {"valence offset": {"bar": "missed, with a mean error in a change of 0.92 eV, against a bar of 0.35 and 1.76 for predicting no change", "least_change_taken_as_resolved": "0.95 eV"}, "conduction offset": {"bar": "missed, with a mean error in a change of 0.70 eV, against a bar of 0.35 and 1.42 for predicting no change", "least_change_taken_as_resolved": "0.95 eV"}}}, "known_limit": "Our DFT code often warns that a k-mesh, which is shifted off Γ, lacks the crystal's symmetry. For 107 bulk crystals with that warning, the HSE06 gaps were within 0.1 eV of VASP's. Its effect on the slabs is untested.", "warnings": ["Nothing tests how far the two crystals would react in time, or whether this interface could be grown. Other faces, endings or oxygen contents can give very different values."], "caution": "Some of these results are doubtful; see the notes after them.", "substrate": {"formula": "Rb2S3", "space_group": "Cmc2_1", "lattice_lengths_A": [7.463, 10.368, 7.638], "face": "(010)", "cells_in_the_ending": 1, "outer_planes_before_relaxing": "Rb, Rb at 0.3 Å, S₂ at 0.9 Å, S at 1.4 Å", "on_the_relaxed_bare_face": "each element's outermost atom lies at a depth of 0.0 Å for Rb and 0.7 Å for S", "hse06_gap_eV": 2.4, "r2scan_rvv10_gap_without_spin_orbit_coupling_eV": 1.59, "spin_orbit_coupling_included": true, "bare_ionisation_energy_eV": 3.43, "bare_electron_affinity_eV": 1.04}, "film": {"formula": "BiO2", "space_group": "C2/c", "lattice_lengths_A": [12.357, 5.165, 5.562], "face": "(100)", "cells_in_the_ending": 1, "outer_planes_before_relaxing": "Bi, O₂ at 1.1 Å, O₂ at 2.1 Å, Bi₂ at 2.9 Å (the cut goes through a plane of Bi₂, and leaves it partly filled, with Bi)", "on_the_relaxed_bare_face": "each element's outermost atom lies at a depth of 0.0 Å for Bi and 0.5 Å for O", "note": "The lattice lengths are the unstrained crystal's, and the bare levels the strained film's.", "hse06_gap_eV": 2.31, "r2scan_rvv10_gap_without_spin_orbit_coupling_eV": 1.63, "spin_orbit_coupling_included": true, "bare_ionisation_energy_eV": 6.21, "bare_electron_affinity_eV": 3.9}, "fit": "2 cells of BiO₂(100) on 1 of Rb₂S₃(010), with [01-1] along [100], in 57.0 Å² and 136 atoms; the film is strained by +3.5% and −4.2% in the plane and +0.6% along its normal", "values": {"valence_offset_eV": -1.52, "conduction_offset_eV": -1.61, "work_of_separation_J_per_m2": 0.84, "shortest_distance_across_A": 2.65, "interface_dipole_eV": 1.26, "alignment": "staggered (type II), with the lower conduction edge in BiO₂ and the higher valence edge in Rb₂S₃"}, "standard_errors": {}, "definitions": {"valence_offset_eV": "The film's valence edge less the substrate's.", "conduction_offset_eV": "The film's conduction edge less the substrate's.", "work_of_separation_J_per_m2": "The energy to part the interface into two relaxed slabs, with the film still strained.", "shortest_distance_across_A": "The shortest distance between an atom of the substrate and one of the film.", "interface_dipole_eV": "How far joining raises the film's levels against the substrate's, from where a common vacuum level puts them."}, "search": ["the learned potential PET-MAD, with D3's dispersion, relaxed 32 placings of 2 pairs of endings, and has a work of separation of 1.00 J/m² for this one", "Rb₂S₃ ends, before relaxing and in one cell of its face, in Rb, Rb at 0.3 Å, S₂ at 0.9 Å, S at 1.4 Å", "BiO₂ ends, before relaxing and in one cell of its face, in Bi, O₂ at 1.1 Å, O₂ at 2.1 Å, Bi₂ at 2.9 Å (the cut goes through a plane of Bi₂, and leaves it partly filled, with Bi)"], "other_endings": [], "bonding": "shortest distance across 2.65 Å (O–Rb, the film's atom first); contacts within 1.17 times their covalent radii and 0.7 Å of both atoms' shortest: O–Rb 14.0 per nm² at 2.65–3.23 Å, Bi–S 1.8 per nm² at 2.74 Å", "structure": {"cell_A": [[7.463, 0.0, 0.0], [0.0, 7.638, 0.0], [0.0, 0.0, 56.0]], "symbols": "Rb Rb S S S S S S Rb Rb Rb Rb S S S S S S Rb Rb Rb Rb S S S S S S Rb Rb Rb Rb S S S S S S Rb Rb Bi O O O O Bi Bi O O O O Bi Bi O O O O Bi Bi O O O O Bi Bi O O O O Bi Bi O O O O Bi Bi O O O O Bi Bi O O O O Bi Bi O O O O Bi Bi O O O O Bi Bi O O O O Bi Bi O O O O Bi Bi O O O O Bi Bi O O O O Bi Bi O O O O Bi Bi O O O O Bi", "substrate_atoms": 40, "positions_from_the_learned_potential_A": [[7.46, 7.51, 6.52], [3.73, 2.3, 6.7], [2.06, 5.1, 7.24], [5.41, 5.09, 7.25], [3.74, 6.26, 7.67], [7.46, 2.43, 8.62], [1.68, 1.26, 9.07], [5.77, 1.27, 9.07], [0.0, 5.9, 9.73], [3.73, 3.9, 10.04], [3.73, 0.02, 11.53], [0.0, 2.13, 11.87], [5.79, 5.07, 12.47], [1.67, 5.07, 12.47], [0.0, 6.24, 12.92], [3.73, 2.42, 13.84], [5.4, 1.25, 14.29], [2.06, 1.25, 14.29], [3.73, 5.95, 14.89], [0.0, 3.84, 15.23], [0.0, 0.02, 16.71], [3.73, 2.13, 17.06], [2.06, 5.07, 17.65], [5.4, 5.07, 17.65], [3.73, 6.24, 18.11], [0.0, 2.42, 19.02], [1.67, 1.25, 19.48], [5.79, 1.25, 19.48], [0.0, 5.95, 20.07], [3.73, 3.84, 20.42], [3.75, 7.51, 21.79], [7.45, 2.26, 22.24], [5.72, 5.17, 22.89], [1.63, 5.08, 22.88], [7.44, 6.23, 23.3], [3.57, 2.41, 23.81], [5.38, 1.77, 24.59], [2.16, 0.98, 24.27], [4.53, 6.72, 26.15], [0.99, 3.46, 26.11], [6.55, 1.44, 49.48], [7.17, 3.4, 48.97], [0.93, 6.04, 48.93], [6.14, 7.61, 47.86], [0.88, 1.25, 48.0], [0.54, 3.22, 47.11], [0.61, 6.96, 47.13], [6.2, 2.68, 46.19], [3.73, 1.31, 46.28], [1.52, 2.92, 45.32], [0.33, 0.33, 45.32], [2.16, 1.12, 44.21], [6.03, 0.95, 44.18], [6.6, 6.78, 43.07], [0.38, 1.68, 43.07], [1.93, 6.97, 42.12], [0.57, 4.54, 42.09], [0.09, 6.48, 41.25], [0.09, 2.66, 41.25], [1.98, 2.17, 40.37], [7.06, 0.78, 40.4], [1.02, 6.18, 39.41], [7.26, 3.63, 39.42], [5.35, 0.55, 38.32], [1.74, 0.39, 38.28], [6.05, 2.4, 37.18], [3.56, 1.12, 37.18], [1.38, 2.59, 36.23], [0.02, 0.16, 36.2], [7.0, 2.1, 35.35], [3.27, 2.1, 35.35], [5.16, 1.6, 34.48], [2.78, 0.22, 34.51], [0.47, 1.8, 33.52], [6.71, 6.88, 33.52], [1.06, 7.63, 32.42], [1.2, 3.65, 32.39], [1.81, 1.84, 31.25], [6.76, 0.6, 31.28], [0.88, 5.98, 30.25], [7.13, 3.51, 30.23], [2.85, 1.6, 29.47], [6.55, 1.64, 29.49], [0.99, 1.0, 28.68], [6.17, 7.41, 28.57], [3.67, 1.35, 27.56], [6.34, 2.48, 27.6], [0.55, 7.22, 27.04], [2.82, 5.26, 49.48], [3.44, 7.21, 48.97], [4.66, 2.22, 48.93], [2.41, 3.79, 47.86], [4.62, 5.07, 48.0], [4.27, 7.04, 47.11], [4.34, 3.14, 47.13], [2.47, 6.5, 46.19], [0.0, 5.13, 46.28], [5.26, 6.74, 45.32], [4.07, 4.15, 45.32], [5.9, 4.94, 44.21], [2.29, 4.77, 44.18], [2.87, 2.96, 43.07], [4.11, 5.5, 43.07], [5.66, 3.15, 42.12], [4.31, 0.72, 42.09], [3.82, 2.66, 41.25], [3.82, 6.48, 41.25], [5.71, 5.99, 40.37], [3.33, 4.6, 40.4], [4.75, 2.37, 39.41], [3.53, 7.45, 39.42], [1.61, 4.37, 38.32], [5.48, 4.21, 38.28], [2.32, 6.22, 37.18], [7.29, 4.94, 37.18], [5.11, 6.41, 36.23], [3.76, 3.98, 36.2], [3.27, 5.92, 35.35], [7.0, 5.92, 35.35], [1.43, 5.42, 34.48], [6.51, 4.04, 34.51], [4.2, 5.62, 33.52], [2.98, 3.06, 33.52], [4.8, 3.81, 32.42], [4.93, 7.47, 32.39], [5.54, 5.67, 31.24], [3.02, 4.43, 31.26], [4.66, 2.17, 30.31], [3.39, 7.28, 30.17], [6.51, 5.41, 29.43], [2.75, 5.41, 29.43], [4.66, 4.83, 28.62], [2.37, 3.5, 28.59], [7.12, 5.31, 27.43], [2.31, 6.2, 27.53], [4.5, 3.17, 26.94]], "relaxed_positions_A": [[7.46, 7.51, 6.52], [3.73, 2.3, 6.7], [2.06, 5.1, 7.24], [5.41, 5.09, 7.25], [3.74, 6.26, 7.67], [7.46, 2.43, 8.62], [1.68, 1.26, 9.07], [5.77, 1.27, 9.07], [0.0, 5.9, 9.73], [3.73, 3.9, 10.04], [3.73, 0.02, 11.53], [0.0, 2.13, 11.87], [5.79, 5.07, 12.47], [1.67, 5.07, 12.47], [0.0, 6.24, 12.92], [3.73, 2.42, 13.84], [5.4, 1.25, 14.29], [2.06, 1.25, 14.29], [3.73, 5.95, 14.89], [0.0, 3.84, 15.23], [0.0, 0.02, 16.71], [3.73, 2.13, 17.06], [2.06, 5.07, 17.65], [5.4, 5.07, 17.65], [3.73, 6.24, 18.11], [0.0, 2.42, 19.02], [1.67, 1.25, 19.48], [5.79, 1.25, 19.48], [0.0, 5.95, 20.07], [3.73, 3.84, 20.42], [3.74, 7.51, 21.75], [7.46, 2.26, 22.22], [5.74, 5.19, 22.98], [1.67, 5.06, 22.91], [7.49, 6.24, 23.34], [3.57, 2.41, 23.88], [5.42, 1.76, 24.62], [2.17, 0.95, 24.29], [4.51, 6.7, 26.07], [1.0, 3.5, 26.01], [6.57, 1.46, 49.42], [7.19, 3.41, 48.91], [0.95, 6.06, 48.87], [6.16, 7.63, 47.79], [0.9, 1.27, 47.94], [0.56, 3.24, 47.05], [0.63, 6.98, 47.06], [6.22, 2.69, 46.13], [3.76, 1.33, 46.22], [1.55, 2.93, 45.26], [0.36, 0.35, 45.25], [2.18, 1.13, 44.15], [6.05, 0.97, 44.11], [6.62, 6.79, 43.01], [0.4, 1.7, 43.01], [1.95, 6.98, 42.06], [0.6, 4.56, 42.03], [0.11, 6.5, 41.18], [0.11, 2.67, 41.18], [2.0, 2.18, 40.31], [7.08, 0.8, 40.34], [1.04, 6.2, 39.35], [7.28, 3.64, 39.35], [5.37, 0.57, 38.25], [1.77, 0.41, 38.22], [6.07, 2.41, 37.12], [3.58, 1.14, 37.11], [1.4, 2.6, 36.16], [0.05, 0.18, 36.13], [7.02, 2.11, 35.29], [3.29, 2.11, 35.29], [5.18, 1.62, 34.42], [2.8, 0.23, 34.44], [0.49, 1.82, 33.45], [6.73, 6.9, 33.46], [1.09, 7.64, 32.36], [1.22, 3.66, 32.32], [1.82, 1.86, 31.21], [6.78, 0.62, 31.25], [0.87, 5.94, 30.22], [7.07, 3.5, 30.25], [2.85, 1.62, 29.41], [6.55, 1.64, 29.46], [1.0, 0.99, 28.65], [6.19, 7.4, 28.55], [3.69, 1.38, 27.53], [6.37, 2.5, 27.6], [0.52, 7.23, 27.0], [2.84, 5.27, 49.42], [3.46, 7.23, 48.91], [4.68, 2.24, 48.87], [2.43, 3.81, 47.79], [4.64, 5.09, 47.94], [4.29, 7.06, 47.05], [4.36, 3.16, 47.06], [2.49, 6.51, 46.13], [0.02, 5.15, 46.22], [5.28, 6.75, 45.26], [4.09, 4.17, 45.25], [5.92, 4.95, 44.15], [2.32, 4.79, 44.11], [2.89, 2.97, 43.01], [4.13, 5.52, 43.01], [5.68, 3.16, 42.06], [4.33, 0.74, 42.03], [3.84, 2.68, 41.18], [3.84, 6.49, 41.18], [5.73, 6.0, 40.31], [3.35, 4.61, 40.34], [4.78, 2.38, 39.35], [3.55, 7.46, 39.35], [1.64, 4.39, 38.25], [5.5, 4.23, 38.22], [2.34, 6.23, 37.12], [7.31, 4.96, 37.11], [5.13, 6.42, 36.16], [3.78, 3.99, 36.13], [3.29, 5.93, 35.29], [7.02, 5.93, 35.29], [1.45, 5.44, 34.42], [6.53, 4.05, 34.44], [4.23, 5.64, 33.45], [3.0, 3.08, 33.46], [4.82, 3.83, 32.36], [4.95, 7.48, 32.32], [5.55, 5.69, 31.2], [3.04, 4.45, 31.23], [4.66, 2.12, 30.3], [3.35, 7.29, 30.14], [6.5, 5.39, 29.38], [2.75, 5.41, 29.38], [4.65, 4.82, 28.59], [2.31, 3.51, 28.59], [7.11, 5.31, 27.39], [2.29, 6.22, 27.5], [4.55, 3.14, 26.82]], "largest_force_eV_per_A": 0.02}, "notes_on_the_results": {"warnings": ["The slab of Rb₂S₃ carries a field, by which its levels are put 0.14 eV higher at the interface than in its middle. The values are less sure for that.", "BiO₂'s bare levels, and so the dipole, are those of its partly filled plane, and may be far from a real surface's. So may the line-up, where the crystals hardly bond.", "The joined cell has next to no gap in r²SCAN, so the offsets depend on how the states there are filled.", "The joined cell has rearranged, moving an atom of Rb in Rb₂S₃ by 1.4 Å, and another search could end elsewhere."]}, "run_times": ["structure search with the learned potential PET-MAD and D3 (136 atoms): 401 s on 16 vCPUs (AMD EPYC).", "r²SCAN+rVV10 potentials and edges of a bulk crystal in our DFT code, 2 runs (10 to 12 atoms): 9 to 20 s each on 16 vCPUs (AMD EPYC).", "HSE06 band edges of a bulk crystal in our DFT code, 2 runs (10 to 12 atoms): 13 s each on 16 vCPUs (AMD EPYC).", "r²SCAN+rVV10 relaxation of a slab in our DFT code, 3 runs (40 to 136 atoms): 39 to 287 s each on 16 vCPUs (AMD EPYC).", "r²SCAN+rVV10 single point of a slab in our DFT code, 3 runs (40 to 136 atoms): 71 to 168 s each on 16 vCPUs (AMD EPYC)."]}